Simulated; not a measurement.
{"formula": "VAsO4", "space_group": "Pnna", "property": "Bader charges", "method": {"name": "r²SCAN, with Bader's analysis of the density", "program": "our DFT code", "known_error": "In our tests on over 100 crystals, our DFT code's and VASP's mean charges of an element differed by 0.01 e in the median, and by about 0.3 e at most, in perchlorates, where our DFT code's match a calculation with all the electrons."}, "notes": ["Sites are numbered by element in the order of the structure's list, and are given only where an element's atoms differ by 0.05 e or more.", "A Bader charge is not an oxidation state: in a salt it's usually smaller, and in an alloy it also counts how the atoms share the space.", "Our own script averages the atoms' charges, and gives any maximum of the density on a bond between two like atoms of a non-metal or metalloid to those atoms.", "The remaining notes are on the crystal's structure and ground state.", "The gap in r²SCAN is typically 20 to 30% too narrow, by our tests."], "structure": {"cell": {"a": 5.363, "b": 11.199, "c": 4.777}, "sites": [["V", "4d", 0.1579, 0.25, 0.25], ["As", "4c", 0.25, 0, 0.6595], ["O", "8e", 0.0839, 0.0937, 0.4117], ["O", "8e", 0.154, 0.7029, 0.4995]], "relaxed_in": "r²SCAN", "starting_structure": "a guess, made by putting other elements into a known structure and scaling its cell"}, "values": {"mean_charges_e": {"V": 2.33, "As": 1.87, "O": -1.05}, "charges_of_unlike_sites_e": {"O1": -1.18, "O2": -0.92}, "mean_basin_volumes_Å3": {"V": 6.5, "As": 14.8, "O": 12.6}}, "ground_state": {"method": "r²SCAN", "program": "our DFT code", "energy_above_hull_meV_per_atom": 45, "magnetic_order": "none"}, "run_times": {"this_property": ["Our DFT code, r²SCAN single point with Bader charges (24 atoms, 144 k-points): 14 s on 16 vCPUs (AMD EPYC)."]}}